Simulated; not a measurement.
{"formula": "Al2(AsO4)(OH)3", "space_group": "C2/m", "property": "Bader charges", "method": {"name": "r²SCAN, with Bader's analysis of the density", "program": "our DFT code", "known_error": "In our tests on over 100 crystals, our DFT code's and VASP's mean charges of an element differed by 0.01 e in the median, and by about 0.3 e at most, in perchlorates, where our DFT code's match a calculation with all the electrons."}, "notes": ["Sites are numbered by element in the order of the structure's list, and are given only where an element's atoms differ by 0.05 e or more.", "A Bader charge is not an oxidation state: in a salt it's usually smaller, and in an alloy it also counts how the atoms share the space.", "Our own script averages the atoms' charges, and gives any maximum of the density on a bond between two like atoms of a non-metal or metalloid to those atoms.", "The remaining notes are on the crystal's structure and ground state.", "The gap in r²SCAN is typically 20 to 30% too narrow, by our tests."], "structure": {"cell": {"a": 13.493, "b": 8.218, "c": 5.179, "beta": 112.55}, "sites": [["Al", "4g", 0, 0.1937, 0], ["Al", "4i", 0.1814, 0, 0.9687], ["H", "4i", 0.1294, 0, 0.3899], ["H", "8j", 0.0997, 0.2428, 0.6809], ["As", "4i", 0.3485, 0, 0.6196], ["O", "4i", 0.0857, 0, 0.1896], ["O", "4i", 0.241, 0, 0.7081], ["O", "4i", 0.3013, 0, 0.2678], ["O", "8j", 0.0781, 0.3307, 0.2883], ["O", "8j", 0.1019, 0.1781, 0.8387]], "relaxed_in": "r²SCAN", "starting_structure": "a guess, made by putting other elements into another crystal's structure, and relaxing or resizing it with learned potentials"}, "values": {"mean_charges_e": {"Al": 2.6, "H": 0.63, "As": 2.94, "O": -1.44}, "charges_of_unlike_sites_e": {"O1": -1.51, "O2": -1.38, "O3": -1.42, "O4": -1.37, "O5": -1.5}, "mean_basin_volumes_Å3": {"Al": 3.3, "H": 1.8, "As": 7.8, "O": 16.1}}, "ground_state": {"method": "r²SCAN", "program": "our DFT code", "energy_above_hull_meV_per_atom": 0, "magnetic_order": "none"}, "run_times": {"this_property": ["Our DFT code, r²SCAN single point with Bader charges (26 atoms, 135 k-points): 13 s on 16 vCPUs (Intel Xeon)."]}}